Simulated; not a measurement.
{"material": "P6₃/mmc Hf(0001) on I23 Bi₁₂SiO₂₀(110)", "family": "metals on semiconductors and insulators", "design": {"substrate": "Bi12SiO20", "film": "Hf", "fit": 1}, "method": "One abrupt interface between two stoichiometric slabs in vacuum, at 0 K, with the film strained to the substrate. Indices are on the axes of each space group's standard setting. Each crystal was relaxed beforehand in r²SCAN+rVV10 in VASP. The learned potential PET-MAD ranked its faces and endings, and with D3 chose the arrangement, and but for magnetic metals and some other magnets set the film's thinning and inner displacements and each slab's far face, which DFT holds as they are. r²SCAN+rVV10 in our DFT code (PAW, 480 eV, dipole correction) relaxed up to 6 Å on each side of the interface, and the same atoms of each slab alone, for up to three pairs of endings. The values are those of the pair with the highest work of separation less the cost of its two cuts, which is the potential's less what the bare slabs gain in DFT. Band edges are those of the unstrained bulk crystals in HSE06, plus any spin–orbit shift, lined up by the atoms' potentials in each slab's middle, and followed to the interface along any field there. The spin–orbit shifts of Bi₁₂SiO₂₀ are HSE06's own, on that build. They're how far the whole zone's edges move, against the mean potential, when the coupling is turned on.", "check_against_measurements": {"summary": "The barriers were compared with published measurements on 249 pairs, whatever face was measured and with a pair's two barriers related by its measured gap, and were 0.45 eV off for electrons and 0.53 for holes (root mean square), with the largest misses on wide gaps. Their differences between two substrates under one metal beat predicting none, though for electrons only narrowly without the gaps of over 5 eV, but those between two metals on one substrate didn't: they were 0.44 eV off against 0.38, though 70% of those measured at 0.2 eV or more had the right sign. The works were compared with those of 62 pairs, mostly from liquid drops on ceramics or glass and then raised by 28% (the median by which the solid metals' calculated surface energies exceed their liquids' measured surface tensions), and were 0.76 J/m² too high on average, most of all on nitrides, SiC and diamond, and their differences were worse than predicting none (1.04 against 0.54 J/m²). The dipole is unchecked. Where two metals' barriers were calculated to differ by 0.65 eV or more, the measured difference was typically a third of that, so a ranking of metals is the calculation's, and may not hold in real contacts. The 25 electron barriers that were calculated at 0.6 eV or less, with 1.5 eV or more for holes, were 0.5 eV too low on average. About a fifth of the library was added after this comparison: most of its magnets, ordered alloys and semimetals, every crystal of over 24 atoms, and those with Pr, Nd or a noble gas. Eleven electron barriers with those metals, seven of them Cr's, were then 0.77 eV off, or 0.43 without Cr on BN, which was 2.2 eV too low. Three more were stopped unfinished.", "properties": {"electron barrier": {"bar": "missed, with an error in a change of substrate of 0.63 eV, against a bar of 0.40 and 1.31 for predicting no change", "least_change_taken_as_resolved": "0.65 eV"}, "hole barrier": {"bar": "missed, with an error in a change of substrate of 0.80 eV, against a bar of 0.40 and 1.71 for predicting no change", "least_change_taken_as_resolved": "0.8 eV"}}, "failed": {"a barrier's change between two metals on one substrate": "an error of 0.44 eV, against a bar of 0.40 and 0.38 for predicting no change", "work of separation": "an error in a change of 1.04 J/m², against a bar of 0.45 and 0.54 for predicting no change"}}, "known_limit": "Against measurements of liquid metals on crystals with a gap, this method's works of separation did worse than predicting no change. They are those of ideal, clean faces, and can be many times the measured ones, above all on diamond, SiC and nitrides.", "warnings": ["Only those faces of Bi₁₂SiO₂₀ that have small cells were tried, so it may have one of lower energy.", "Nothing tests how far the two crystals would react in time, or whether this interface could be grown. Other faces, endings or oxygen contents can give very different values."], "caution": "Some of these results are doubtful; see the notes after them.", "substrate": {"formula": "Bi12SiO20", "space_group": "I23", "lattice_lengths_A": [10.07, 10.07, 10.07], "face": "(110)", "cells_in_the_ending": 1, "outer_planes_before_relaxing": "Bi, O₄ at 0.9 Å, Bi₂ at 1.3 Å, O₂ at 1.9 Å (the cut goes through a plane of Bi₂, and leaves it partly filled, with Bi)", "on_the_relaxed_bare_face": "each element's outermost atom lies at a depth of 0.0 Å for Bi, 0.3 Å for O and 3.3 Å for Si", "hse06_gap_eV": 3.2, "r2scan_rvv10_gap_without_spin_orbit_coupling_eV": 2.82, "spin_orbit_coupling_included": true, "bare_ionisation_energy_eV": 6.2, "bare_electron_affinity_eV": 3.0}, "film": {"formula": "Hf", "space_group": "P6_3/mmc", "lattice_lengths_A": [3.183, 3.183, 5.022], "face": "(0001)", "cells_in_the_ending": 1, "outer_planes_before_relaxing": "Hf, Hf at 2.5 Å", "note": "The lattice lengths are the unstrained crystal's, and the bare levels the strained film's.", "bare_work_function_eV": 4.55}, "fit": "16 cells of Hf(0001) on 2 of Bi₁₂SiO₂₀(110), with [5-4-10] along [1-1-1], in 143.4 Å² and 278 atoms; the film is strained by +3.9% and −1.6% in the plane and −0.7% along its normal", "values": {"electron_barrier_eV": 1.34, "hole_barrier_eV": 1.86, "work_of_separation_J_per_m2": 4.29, "shortest_distance_across_A": 1.92, "interface_dipole_eV": 0.22}, "standard_errors": {}, "definitions": {"electron_barrier_eV": "The substrate's conduction edge less the Fermi level.", "hole_barrier_eV": "The Fermi level less the substrate's valence edge.", "work_of_separation_J_per_m2": "The energy to part the interface into two relaxed slabs, with the film still strained.", "shortest_distance_across_A": "The shortest distance between an atom of the substrate and one of the film.", "interface_dipole_eV": "How far joining raises the film's levels against the substrate's, from where a common vacuum level puts them."}, "search": ["the learned potential PET-MAD, with D3's dispersion, relaxed 32 placings, and has a work of separation of 4.32 J/m² for this one", "Bi₁₂SiO₂₀ ends, before relaxing and in one cell of its face, in Bi, O₄ at 0.9 Å, Bi₂ at 1.3 Å, O₂ at 1.9 Å (the cut goes through a plane of Bi₂, and leaves it partly filled, with Bi)", "Hf ends, before relaxing and in one cell of its face, in Hf, Hf at 2.5 Å"], "other_endings": [], "bonding": "shortest distance across 1.92 Å (Hf–O, the film's atom first); contacts within 1.17 times their covalent radii and 0.7 Å of both atoms' shortest: Hf–O 17.4 per nm² at 1.92–2.14 Å, Hf–Bi 0.7 per nm² at 2.91 Å", "structure": {"cell_A": [[8.721, 0.0, 0.0], [2.907, 16.444, 0.0], [0.0, 0.0, 48.0]], "symbols": "Bi O O O O Bi Bi O O O Bi Bi Bi O Si O O O O O Bi Bi Bi O O O Bi Bi O O O O Bi Bi O O O O Bi Bi O O O Bi Bi Bi O Si O O O O O Bi Bi Bi O O O Bi Bi O O O O Bi Bi O O O O Bi Bi O O O Bi Bi Bi O Si O O O O O Bi Bi Bi O O O Bi Bi O O O O Bi Bi O O O O Bi Bi O O O Bi Bi Bi O Si O O O O O Bi Bi Bi O O O Bi Bi O O O O Bi Bi O O O O Bi Bi O O O Bi Bi Bi O Si O O O O O Bi Bi Bi O O O Bi Bi O O O O Bi Bi O O O O Bi Bi O O O Bi Bi Bi O Si O O O O O Bi Bi Bi O O O Bi Bi O O O O Bi Hf Hf Hf Hf Hf Hf Hf Hf Hf Hf Hf Hf Hf Hf Hf Hf Hf Hf Hf Hf Hf Hf Hf Hf Hf Hf Hf Hf Hf Hf Hf Hf Hf Hf Hf Hf Hf Hf Hf Hf Hf Hf Hf Hf Hf Hf Hf Hf Hf Hf Hf Hf Hf Hf Hf Hf Hf Hf Hf Hf Hf Hf Hf Hf Hf Hf Hf Hf Hf Hf Hf Hf Hf Hf Hf Hf Hf Hf Hf Hf", "substrate_atoms": 198, "positions_from_the_learned_potential_A": [[3.47, 3.19, 7.44], [1.59, 1.89, 7.73], [2.06, 4.57, 8.04], [1.92, 7.92, 8.12], [7.67, 3.58, 8.26], [2.67, 0.12, 8.59], [6.58, 5.4, 8.63], [4.86, 4.26, 8.78], [3.65, 1.93, 9.23], [5.26, 7.29, 9.5], [0.71, 3.27, 9.25], [2.71, 6.47, 9.36], [5.87, 1.79, 9.72], [9.35, 5.91, 9.88], [11.61, 16.38, 10.75], [8.2, 16.44, 10.82], [6.92, 5.02, 10.72], [1.66, 0.06, 10.65], [8.1, 1.47, 10.76], [5.29, 2.65, 11.59], [8.62, 6.06, 11.81], [5.06, 4.82, 11.89], [2.81, 2.0, 12.12], [5.4, 7.44, 12.17], [9.33, 4.08, 12.39], [2.28, 6.17, 12.64], [2.86, 8.16, 12.93], [7.97, 2.69, 13.14], [3.64, 0.46, 13.28], [6.44, 4.75, 13.47], [3.53, 3.5, 13.52], [1.15, 1.62, 13.58], [6.73, 7.75, 14.28], [2.15, 4.82, 14.38], [4.05, 5.73, 15.08], [7.94, 0.39, 15.13], [8.14, 3.54, 15.18], [2.13, 7.7, 15.37], [5.69, 4.3, 15.52], [3.83, 1.31, 15.72], [2.13, 0.14, 16.04], [6.55, 6.06, 16.23], [2.36, 3.33, 16.54], [3.83, 7.39, 16.54], [8.68, 2.27, 16.75], [8.68, 6.02, 16.86], [6.55, 1.7, 17.03], [2.91, 4.11, 17.89], [8.19, 4.11, 17.89], [4.05, 0.87, 17.89], [4.56, 4.11, 17.89], [2.36, 5.67, 17.89], [8.14, 6.74, 18.75], [5.69, 1.96, 18.91], [2.15, 0.71, 19.03], [5.69, 6.07, 19.23], [2.36, 3.33, 19.23], [3.53, 8.19, 19.54], [8.14, 2.05, 19.73], [8.68, 4.04, 20.05], [2.15, 6.8, 20.26], [6.55, 4.57, 20.41], [3.53, 0.64, 20.59], [6.44, 7.62, 20.64], [4.05, 5.73, 20.7], [3.83, 3.64, 21.4], [7.97, 0.71, 21.5], [1.15, 1.62, 22.2], [2.13, 4.5, 22.25], [2.33, 7.65, 22.3], [7.94, 3.58, 22.49], [2.78, 0.19, 22.64], [6.73, 5.42, 22.84], [5.01, 4.28, 23.16], [3.62, 2.0, 23.25], [5.14, 7.42, 23.55], [0.87, 3.16, 23.74], [2.78, 6.26, 23.83], [5.62, 2.09, 24.12], [9.35, 5.76, 24.14], [0.16, 0.05, 24.98], [1.95, 8.27, 24.93], [6.8, 4.99, 25.08], [1.82, 0.35, 25.03], [8.14, 1.49, 24.92], [4.7, 2.69, 25.93], [8.41, 6.11, 25.95], [5.17, 4.93, 26.66], [3.43, 0.83, 26.43], [5.28, 7.06, 26.2], [8.99, 4.19, 26.67], [3.08, 5.1, 26.33], [3.3, 8.1, 28.16], [7.55, 2.14, 28.07], [7.73, 16.03, 29.61], [6.87, 4.72, 29.66], [4.31, 2.62, 29.58], [1.92, 0.57, 29.56], [2.02, 3.67, 27.62], [9.28, 11.42, 7.44], [7.41, 10.11, 7.73], [7.87, 12.79, 8.04], [7.73, 16.15, 8.12], [4.76, 11.8, 8.26], [8.48, 8.34, 8.59], [3.68, 13.62, 8.63], [10.67, 12.48, 8.78], [9.46, 10.15, 9.23], [11.08, 15.51, 9.5], [6.52, 11.5, 9.25], [8.53, 14.69, 9.36], [2.96, 10.01, 9.72], [6.45, 14.14, 9.88], [5.8, 8.16, 10.75], [2.39, 8.22, 10.82], [4.01, 13.24, 10.72], [7.47, 8.29, 10.65], [5.19, 9.69, 10.76], [2.38, 10.87, 11.59], [5.72, 14.28, 11.81], [10.87, 13.04, 11.89], [8.62, 10.22, 12.12], [11.21, 15.66, 12.17], [6.43, 12.3, 12.39], [8.09, 14.39, 12.64], [8.68, 16.38, 12.93], [5.06, 10.91, 13.14], [9.45, 8.68, 13.28], [3.53, 12.97, 13.47], [9.35, 11.73, 13.52], [6.96, 9.84, 13.58], [3.83, 15.97, 14.28], [7.97, 13.04, 14.38], [9.87, 13.96, 15.08], [5.03, 8.61, 15.13], [5.24, 11.77, 15.18], [7.94, 15.92, 15.37], [2.78, 12.52, 15.52], [9.64, 9.53, 15.72], [7.94, 8.36, 16.04], [3.64, 14.28, 16.23], [8.17, 11.56, 16.54], [9.64, 15.61, 16.54], [5.77, 10.49, 16.75], [5.77, 14.24, 16.86], [3.64, 9.92, 17.03], [8.72, 12.33, 17.89], [5.28, 12.33, 17.89], [9.87, 9.09, 17.89], [10.37, 12.33, 17.89], [8.17, 13.89, 17.89], [5.24, 14.96, 18.75], [2.78, 10.19, 18.91], [7.97, 8.94, 19.03], [2.78, 14.29, 19.23], [8.17, 11.56, 19.23], [9.35, 16.41, 19.54], [5.24, 10.27, 19.73], [5.77, 12.27, 20.05], [7.97, 15.02, 20.26], [3.64, 12.79, 20.41], [9.35, 8.86, 20.59], [3.53, 15.84, 20.64], [9.87, 13.96, 20.7], [9.64, 11.86, 21.4], [5.06, 8.93, 21.5], [6.96, 9.84, 22.2], [7.94, 12.72, 22.25], [8.14, 15.88, 22.3], [5.03, 11.81, 22.49], [8.6, 8.41, 22.64], [3.83, 13.64, 22.84], [2.19, 12.38, 23.11], [9.41, 10.22, 23.32], [11.44, 15.66, 23.62], [6.81, 11.5, 23.63], [8.64, 14.68, 24.02], [2.78, 10.12, 23.85], [6.62, 13.89, 24.41], [5.75, 8.01, 24.95], [4.86, 0.13, 25.02], [3.98, 13.16, 25.04], [7.38, 8.05, 24.85], [5.1, 9.52, 25.15], [2.4, 10.79, 25.9], [5.7, 13.86, 26.31], [2.3, 13.0, 26.43], [9.73, 9.26, 26.56], [11.41, 15.5, 26.26], [6.84, 9.74, 27.57], [9.24, 13.03, 25.54], [9.85, 15.76, 27.88], [4.95, 10.6, 27.08], [9.35, 6.75, 29.6], [2.64, 11.84, 29.57], [8.95, 9.72, 29.51], [6.34, 7.66, 29.54], [7.84, 12.81, 28.42], [4.49, 7.42, 40.56], [5.76, 6.06, 38.16], [4.45, 7.42, 35.62], [5.79, 6.04, 33.11], [4.58, 7.44, 30.66], [7.04, 9.48, 40.56], [8.3, 8.11, 38.16], [6.99, 9.47, 35.62], [8.28, 8.1, 33.16], [6.91, 9.62, 29.49], [10.12, 8.45, 40.56], [2.67, 7.09, 38.16], [10.08, 8.44, 35.62], [2.68, 7.1, 33.09], [10.07, 8.43, 30.62], [6.49, 12.56, 40.56], [7.76, 11.2, 38.16], [6.45, 12.55, 35.62], [7.78, 11.16, 33.1], [6.25, 12.49, 30.82], [9.58, 11.53, 40.56], [2.13, 10.17, 38.16], [9.54, 11.53, 35.62], [2.09, 10.15, 33.07], [9.54, 11.48, 30.47], [3.95, 10.51, 40.56], [5.22, 9.14, 38.16], [3.9, 10.5, 35.62], [5.26, 9.2, 33.05], [3.87, 10.51, 30.58], [5.95, 15.64, 40.56], [7.21, 14.28, 38.16], [5.9, 15.64, 35.62], [7.18, 14.28, 33.13], [5.93, 15.58, 30.52], [9.03, 14.62, 40.56], [10.3, 13.25, 38.16], [8.99, 14.61, 35.62], [10.26, 13.22, 33.08], [8.94, 14.63, 30.7], [3.4, 13.59, 40.56], [4.67, 12.22, 38.16], [3.36, 13.58, 35.62], [4.54, 12.22, 33.13], [3.28, 13.53, 30.57], [5.58, 1.26, 40.56], [9.76, 16.34, 38.16], [5.54, 1.25, 35.62], [9.81, 16.37, 33.03], [5.57, 1.26, 30.5], [8.67, 0.23, 40.56], [4.13, 15.31, 38.16], [8.63, 0.22, 35.62], [4.1, 15.28, 33.03], [8.75, 0.29, 30.37], [5.04, 4.34, 40.56], [6.31, 2.97, 38.16], [4.99, 4.33, 35.62], [6.24, 2.96, 33.09], [5.05, 4.3, 30.56], [8.13, 3.31, 40.56], [0.67, 1.95, 38.16], [8.08, 3.3, 35.62], [0.69, 1.91, 33.08], [8.08, 3.34, 30.74], [2.49, 2.28, 40.56], [3.76, 0.92, 38.16], [2.45, 2.28, 35.62], [3.76, 0.89, 33.05], [2.51, 2.29, 30.57], [7.58, 6.39, 40.56], [8.85, 5.03, 38.16], [7.54, 6.39, 35.62], [8.89, 5.07, 33.09], [7.56, 6.4, 30.54], [1.95, 5.37, 40.56], [3.22, 4.0, 38.16], [1.9, 5.36, 35.62], [3.2, 4.02, 33.07], [1.92, 5.43, 30.54]], "relaxed_positions_A": [[3.47, 3.19, 7.44], [1.59, 1.89, 7.73], [2.06, 4.57, 8.04], [1.92, 7.92, 8.12], [7.67, 3.58, 8.26], [2.67, 0.12, 8.59], [6.58, 5.4, 8.63], [4.86, 4.26, 8.78], [3.65, 1.93, 9.23], [5.26, 7.29, 9.5], [0.71, 3.27, 9.25], [2.71, 6.47, 9.36], [5.87, 1.79, 9.72], [9.35, 5.91, 9.88], [11.61, 16.38, 10.75], [8.2, 16.44, 10.82], [6.92, 5.02, 10.72], [1.66, 0.06, 10.65], [8.1, 1.47, 10.76], [5.29, 2.65, 11.59], [8.62, 6.06, 11.81], [5.06, 4.82, 11.89], [2.81, 2.0, 12.12], [5.4, 7.44, 12.17], [9.33, 4.08, 12.39], [2.28, 6.17, 12.64], [2.86, 8.16, 12.93], [7.97, 2.69, 13.14], [3.64, 0.46, 13.28], [6.44, 4.75, 13.47], [3.53, 3.5, 13.52], [1.15, 1.62, 13.58], [6.73, 7.75, 14.28], [2.15, 4.82, 14.38], [4.05, 5.73, 15.08], [7.94, 0.39, 15.13], [8.14, 3.54, 15.18], [2.13, 7.7, 15.37], [5.69, 4.3, 15.52], [3.83, 1.31, 15.72], [2.13, 0.14, 16.04], [6.55, 6.06, 16.23], [2.36, 3.33, 16.54], [3.83, 7.39, 16.54], [8.68, 2.27, 16.75], [8.68, 6.02, 16.86], [6.55, 1.7, 17.03], [2.91, 4.11, 17.89], [8.19, 4.11, 17.89], [4.05, 0.87, 17.89], [4.56, 4.11, 17.89], [2.36, 5.67, 17.89], [8.14, 6.74, 18.75], [5.69, 1.96, 18.91], [2.15, 0.71, 19.03], [5.69, 6.07, 19.23], [2.36, 3.33, 19.23], [3.53, 8.19, 19.54], [8.14, 2.05, 19.73], [8.68, 4.04, 20.05], [2.15, 6.8, 20.26], [6.55, 4.57, 20.41], [3.53, 0.64, 20.59], [6.44, 7.62, 20.64], [4.05, 5.73, 20.7], [3.83, 3.64, 21.4], [7.97, 0.71, 21.5], [1.15, 1.62, 22.2], [2.13, 4.5, 22.25], [2.33, 7.65, 22.3], [7.94, 3.58, 22.49], [2.78, 0.19, 22.64], [6.73, 5.42, 22.84], [5.02, 4.28, 23.15], [3.57, 2.02, 23.27], [5.21, 7.46, 23.51], [0.88, 3.16, 23.71], [2.77, 6.29, 23.86], [5.53, 2.15, 24.23], [9.38, 5.72, 24.18], [0.04, -0.0, 24.92], [1.88, 8.28, 24.91], [6.84, 5.02, 25.11], [1.7, 0.2, 24.97], [8.1, 1.46, 24.9], [4.72, 3.0, 25.93], [8.44, 6.12, 25.97], [5.21, 4.95, 26.71], [3.2, 0.37, 26.5], [5.25, 7.07, 26.14], [8.97, 4.26, 26.87], [3.06, 5.2, 26.5], [3.22, 8.02, 28.09], [7.59, 2.15, 28.02], [7.81, 16.02, 29.6], [6.9, 4.7, 29.68], [4.39, 2.66, 29.6], [1.97, 0.61, 29.53], [2.1, 3.59, 27.52], [9.28, 11.42, 7.44], [7.41, 10.11, 7.73], [7.87, 12.79, 8.04], [7.73, 16.15, 8.12], [4.76, 11.8, 8.26], [8.48, 8.34, 8.59], [3.68, 13.62, 8.63], [10.67, 12.48, 8.78], [9.46, 10.15, 9.23], [11.08, 15.51, 9.5], [6.52, 11.5, 9.25], [8.53, 14.69, 9.36], [2.96, 10.01, 9.72], [6.45, 14.14, 9.88], [5.8, 8.16, 10.75], [2.39, 8.22, 10.82], [4.01, 13.24, 10.72], [7.47, 8.29, 10.65], [5.19, 9.69, 10.76], [2.38, 10.87, 11.59], [5.72, 14.28, 11.81], [10.87, 13.04, 11.89], [8.62, 10.22, 12.12], [11.21, 15.66, 12.17], [6.43, 12.3, 12.39], [8.09, 14.39, 12.64], [8.68, 16.38, 12.93], [5.06, 10.91, 13.14], [9.45, 8.68, 13.28], [3.53, 12.97, 13.47], [9.35, 11.73, 13.52], [6.96, 9.84, 13.58], [3.83, 15.97, 14.28], [7.97, 13.04, 14.38], [9.87, 13.96, 15.08], [5.03, 8.61, 15.13], [5.24, 11.77, 15.18], [7.94, 15.92, 15.37], [2.78, 12.52, 15.52], [9.64, 9.53, 15.72], [7.94, 8.36, 16.04], [3.64, 14.28, 16.23], [8.17, 11.56, 16.54], [9.64, 15.61, 16.54], [5.77, 10.49, 16.75], [5.77, 14.24, 16.86], [3.64, 9.92, 17.03], [8.72, 12.33, 17.89], [5.28, 12.33, 17.89], [9.87, 9.09, 17.89], [10.37, 12.33, 17.89], [8.17, 13.89, 17.89], [5.24, 14.96, 18.75], [2.78, 10.19, 18.91], [7.97, 8.94, 19.03], [2.78, 14.29, 19.23], [8.17, 11.56, 19.23], [9.35, 16.41, 19.54], [5.24, 10.27, 19.73], [5.77, 12.27, 20.05], [7.97, 15.02, 20.26], [3.64, 12.79, 20.41], [9.35, 8.86, 20.59], [3.53, 15.84, 20.64], [9.87, 13.96, 20.7], [9.64, 11.86, 21.4], [5.06, 8.93, 21.5], [6.96, 9.84, 22.2], [7.94, 12.72, 22.25], [8.14, 15.88, 22.3], [5.03, 11.81, 22.49], [8.6, 8.41, 22.64], [3.83, 13.64, 22.84], [2.21, 12.34, 23.09], [9.4, 10.23, 23.32], [11.3, 15.62, 23.56], [6.82, 11.5, 23.62], [8.6, 14.7, 24.03], [2.77, 10.15, 23.84], [6.57, 13.9, 24.36], [5.78, 8.03, 24.94], [4.73, 0.14, 25.07], [3.9, 13.13, 25.01], [7.42, 8.1, 24.87], [5.15, 9.56, 25.15], [2.41, 10.77, 25.9], [5.69, 13.69, 26.27], [2.23, 12.98, 26.4], [9.61, 9.31, 26.47], [11.26, 15.45, 26.19], [6.8, 9.74, 27.69], [9.18, 12.95, 25.47], [9.79, 15.79, 27.86], [4.87, 10.45, 27.15], [9.37, 6.76, 29.59], [2.71, 11.85, 29.59], [9.01, 9.75, 29.49], [6.3, 7.7, 29.54], [7.84, 12.77, 28.45], [4.53, 7.43, 40.52], [5.8, 6.07, 38.12], [4.49, 7.42, 35.57], [5.82, 6.06, 33.12], [4.57, 7.47, 30.64], [7.08, 9.49, 40.52], [8.35, 8.12, 38.12], [7.03, 9.48, 35.57], [8.29, 8.11, 33.14], [6.98, 9.62, 29.6], [10.17, 8.46, 40.52], [2.71, 7.1, 38.12], [10.12, 8.45, 35.57], [2.71, 7.07, 33.08], [10.07, 8.45, 30.65], [6.53, 12.57, 40.52], [7.8, 11.21, 38.12], [6.49, 12.56, 35.57], [7.84, 11.15, 33.1], [6.27, 12.55, 30.89], [9.62, 11.54, 40.52], [2.17, 10.18, 38.12], [9.58, 11.54, 35.57], [2.14, 10.19, 33.07], [9.63, 11.49, 30.47], [3.99, 10.52, 40.52], [5.26, 9.15, 38.12], [3.95, 10.51, 35.57], [5.33, 9.21, 33.03], [3.92, 10.54, 30.63], [5.99, 15.65, 40.52], [7.26, 14.29, 38.12], [5.94, 15.65, 35.57], [7.23, 14.32, 33.11], [6.0, 15.63, 30.48], [9.08, 14.63, 40.52], [10.35, 13.26, 38.12], [9.03, 14.62, 35.57], [10.28, 13.22, 33.08], [9.0, 14.63, 30.7], [3.44, 13.6, 40.52], [4.71, 12.23, 38.12], [3.4, 13.59, 35.57], [4.52, 12.21, 33.15], [3.33, 13.55, 30.58], [5.62, 1.27, 40.52], [9.8, 16.34, 38.12], [5.58, 1.26, 35.57], [9.87, 16.38, 33.03], [5.57, 1.26, 30.54], [8.71, 0.24, 40.52], [4.17, 15.32, 38.12], [8.67, 0.23, 35.57], [4.14, 15.32, 33.0], [8.82, 0.33, 30.36], [5.08, 4.35, 40.52], [6.35, 2.98, 38.12], [5.04, 4.34, 35.57], [6.25, 2.98, 33.11], [5.09, 4.33, 30.58], [8.17, 3.32, 40.52], [0.72, 1.96, 38.12], [8.12, 3.31, 35.57], [0.74, 1.9, 33.05], [8.11, 3.36, 30.76], [2.54, 2.29, 40.52], [3.8, 0.93, 38.12], [2.49, 2.29, 35.57], [3.78, 0.91, 33.05], [2.57, 2.32, 30.51], [7.62, 6.4, 40.52], [8.89, 5.04, 38.12], [7.58, 6.4, 35.57], [8.92, 5.12, 33.09], [7.57, 6.42, 30.46], [1.99, 5.38, 40.52], [3.26, 4.01, 38.12], [1.95, 5.37, 35.57], [3.23, 4.02, 33.07], [1.91, 5.44, 30.54]], "largest_force_eV_per_A": 0.04}, "notes_on_the_results": {"warnings": ["Bi₁₂SiO₂₀'s bare levels, and so the dipole, are those of its partly filled plane, and may be far from a real surface's. So may the line-up, where the crystals hardly bond.", "The joined cell has rearranged, moving an atom of O in Bi₁₂SiO₂₀ by 2.8 Å, and another search could end elsewhere.", "The crystals have begun to react or mix, and the values include that. These atoms have lost at least half of their shortest bonds to their own crystal, and are bonded to the other: 3 Bi of Bi₁₂SiO₂₀ (from O to Hf) and 9 O of Bi₁₂SiO₂₀ (from Bi to Hf).", "The comparison with measurements had no search of the whole zone, and took every spin–orbit shift from r²SCAN, so it doesn't test how the edges of Bi₁₂SiO₂₀ are found here."]}, "run_times": ["structure search with the learned potential PET-MAD and D3 (278 atoms): 1,517 s on 16 vCPUs (AMD EPYC).", "r²SCAN+rVV10 potentials and edges of a bulk crystal in our DFT code (33 atoms): 11 s on 16 vCPUs (AMD EPYC).", "HSE06 band edges of a bulk crystal in our DFT code (33 atoms): 18 s on 60 vCPUs (AMD EPYC).", "r²SCAN+rVV10 relaxation of a slab in our DFT code, 3 runs (80 to 278 atoms): 232 to 2,812 s each on 16 vCPUs (AMD EPYC).", "r²SCAN+rVV10 single point of a slab in our DFT code (278 atoms): 524 s on 60 vCPUs (Intel Xeon).", "r²SCAN+rVV10 single point of a slab in our DFT code, 2 runs (80 to 198 atoms): 186 to 895 s each on 16 vCPUs (Intel Xeon).", "HSE06 band edges of Bi₁₂SiO₂₀, at listed points and over the zone, in our DFT code (33 atoms): 38 s on 16 vCPUs (AMD EPYC).", "HSE06 band edges of Bi₁₂SiO₂₀ over the zone, without and with spin–orbit coupling, each started from r²SCAN, in our DFT code (33 atoms): 369 s on 16 vCPUs (Intel Xeon)."]}